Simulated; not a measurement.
{"property": "cleavage", "host": "BeSe", "host_structure": "zinc-blende", "plane": "(1 1 1)", "series": ["The cleavage of zinc-blende BeSe", "The cleavage of zinc-blende crystals on (1 1 1)"], "definition": "The work of separation is the energy to part the crystal at a cut, per unit area, and so is the sum of the two new faces' energies. The rigid one moves the two sides apart with no atom relaxed, and the traction is its slope with the opening. The cut is the one with the lowest relaxed work that was found in the plane's own cell, and the lowest work also counts any wider cell that was searched. Griffith's toughness is the stress intensity at which a sharp mode-I crack on this plane releases the lowest work, by anisotropic elasticity in plane strain. It is given as a range over the directions of the crack's front. It leaves out lattice trapping and plastic flow, so a ductile metal's real toughness is far higher. The z axis is the plane's normal, so a slab's upper face is (1 1 1).", "method": "r²SCAN in VASP 6.6.1 (a patched build), on 14 atoms that are 20.9 Å thick, in a cell of 3.65 × 3.65 Å at 60°, with about 12.5 Å of vacuum once they're apart. The learned potential PET-MAD ranked 3 cuts of the plane's own cell, and searched the lowest for other forms, in 62 relaxations from shakes and bursts of heat. It searched 1 doubled cell and the 2×2 one likewise, for reconstructions and stepped cuts, in 3540 more. r²SCAN then relaxed the starts that are listed, and every value and structure here is DFT's. No atom was added or removed, and a reconstruction of a longer period would be missed. Proposed forms in which a layer peels off were left out, since in a metastable crystal they begin another phase. So were clean faces on which the search's heat or hard shakes had put an atom on another element's site, or sunk one metal below another, which takes diffusion. The slab's middle, with 4 of its atoms, was held as in the crystal. The rest was relaxed on 48 k-points, and the energy is on 100 k-points, with Gaussian smearing of 0.1 eV and, where its faces differ, a dipole correction. A relaxation had that only if the slab has a gap and its two vacuum levels differ by over 1 eV. The closed cell has the same points in the plane, and its cut was opened by lengthening its third vector, with fewer points along that as it opens. All values are from plane waves to 600 eV and the PAW datasets Be and Se_GW. Stresses were corrected for the basis's Pulay stress. Moments, parallel on each face, were tried on the atoms that lose bonds, in the rigid cut and in any low slab with a gap under 0.6 eV. A magnetic state is given if it's over 4 meV lower, so where moments are just setting in, a traction can be too high by a few per cent of the peak. PBEsol and r²SCAN+rVV10 repeated the key energies, and the traction at r²SCAN's peak, as single points on its structures, strained to their own lattices, but for r²SCAN+rVV10, which is on r²SCAN's. HSE06 repeated the relaxed work on the unstrained structures and 16 k-points, with r²SCAN's change to the finer mesh added. The other functionals had the starting moments of r²SCAN's magnetic states, and tried no others. Bader's charges are from critic2. Neighbours are listed out to 2.73 Å, or to 1.22 times the nearest one's distance if that is more, and gaps are those on the k-mesh. There is no spin–orbit coupling, zero-point motion or temperature.", "known_errors": "On the cases calculated so far, the main method missed its check against published measurements, most of them taken from abstracts or at second hand: Griffith's toughness was off by 31% (0.18 MPa√m) at the median of 37 measured planes of brittle crystals, and too low in 25, and the order was right in 92% of the pairs whose measurements differ by over 30%. The plane of lowest toughness was one that is seen to cleave most readily in 36 of 47 crystals. In a sample of planes, a finer k-mesh or a thicker slab moved the work by under 1%, but by 3% where a face reconstructs deeply. Single points in a second code, our DFT code, on the same structures gave most works within 2%, and all within about 4%. With dispersion a slab still attracts its images: twice the vacuum raised such functionals' works by up to 0.013 J/m², which is 3% of a layered crystal's. A harder search of the wider cells was then added wherever a wider form competes, except in metallic elements, but such a plane may have a still lower one. The traction is that of the cut of the lowest rigid work, and on the learned potential another cut's peak is over 10% lower in 4% of planes.", "doubts": ["Some of these results are doubtful; see the notes after them."], "rigid_work_of_separation_J_per_m2": {"r2SCAN": 3.75, "PBEsol": 3.63, "r2SCAN+rVV10": 4.0}, "relaxed_work_of_separation_J_per_m2": {"r2SCAN": 3.49, "PBEsol": 3.37, "r2SCAN+rVV10": 3.76, "HSE06": 3.61}, "relaxed_work_of_separation_in_a_wider_cell_J_per_m2": {"r2SCAN": 1.594, "PBEsol": 1.647, "r2SCAN+rVV10": 1.875, "HSE06": 1.566}, "agreement_on_the_lowest_work": "The methods span 0.309 J/m², or 18% of their mean size.", "peak_traction_GPa": {"r2SCAN": 18.8, "PBEsol": 18.8, "r2SCAN+rVV10": 19.4}, "agreement_on_the_traction": "The methods span 0.6 GPa, or 3% of their mean size.", "opening_at_the_peak_r2SCAN_ang": 0.65, "Griffith_toughness_r2SCAN_MPa_sqrt_m": [0.484, 0.487], "stiffness_along_the_normal_r2SCAN_GPa": 174, "cut": {"bonds_broken_in_the_cell": "1 Be–Se of 2.24 Å", "outermost_atoms": "1 Be on the upper face and 1 Se on the lower", "gap_between_its_atomic_planes_ang": 2.24, "bonds_broken_per_nm2": 8.6, "rigid_work_per_broken_bond_r2SCAN_eV": 2.71}, "perfect_crystal_r2SCAN": {"space_group": "F-43m (216)", "conventional_cell_to_which_the_indices_refer": {"a_ang": 5.167}, "gap_eV": 3.13, "atoms": [{"element": "Se", "neighbours_ang": "4 Be at 2.238", "bader_charge_e": -1.62}, {"element": "Be", "neighbours_ang": "4 Se at 2.238", "bader_charge_e": 1.62}]}, "rigid_opening_r2SCAN": {"columns": ["opening_ang", "energy_J_per_m2", "traction_GPa", "gap_eV", "largest_moment_muB"], "rows": ["0 | 0.0 | 0.0 | 3.13 | –", "0.15 | 0.084 | 10.1 | 3.08 | –", "0.3 | 0.28 | 15.4 | 2.9 | –", "0.45 | 0.532 | 17.9 | 2.64 | –", "0.6 | 0.808 | 18.7 | 2.34 | –", "0.65 | 0.902 | 18.8 | 2.23 | –", "0.8 | 1.183 | 18.5 | 1.9 | –", "1.05 | 1.628 | 17.0 | 1.37 | –", "1.4 | 2.177 | 14.3 | 0.69 | –", "1.9 | 2.792 | 10.1 | 0.0 | –", "2.6 | 3.266 | 4.2 | 0.0 | 0.08", "3.6 | 3.529 | 1.3 | 0.0 | 0.11", "apart | 3.751 | – | 0.0 | 0.12"]}, "starts_on_the_coarser_mesh_r2SCAN": [{"start": "the rigid cut", "work_J_per_m2": 3.55}, {"start": "the potential's lowest", "work_J_per_m2": 3.64}, {"start": "a trial of moments", "work_J_per_m2": 3.49, "ended": "as the one given"}, {"start": "a shake of the best", "work_J_per_m2": 3.49}, {"start": "the potential's lowest", "cells": 4, "cut": "another, which is stepped", "work_J_per_m2": 1.59, "ended": "as the one given"}, {"start": "the potential's lowest", "cells": 4, "cut": "another, which is stepped", "work_J_per_m2": 2.3}, {"start": "the potential's lowest", "cells": 4, "work_J_per_m2": 3.54}, {"start": "a trial of moments", "cells": 4, "work_J_per_m2": 3.53}, {"start": "a shake of the best", "cells": 4, "cut": "another, which is stepped", "work_J_per_m2": 1.59}], "relaxed_slab_r2SCAN": {"slab_gap_eV": 0.0, "work_function_eV": {"upper_face": 2.89, "lower_face": 7.12}, "moment_muB_per_cell": 0.49, "outermost_atoms_of_the_upper_face": [{"element": "Be", "depth_ang": 0.0, "moved_outwards_ang": -0.37, "moved_sideways_ang": 0.0, "neighbours_ang": "3 Se at 2.129", "bader_charge_e": 1.48, "moment_muB": 0.14}, {"element": "Se", "depth_ang": 0.29, "moved_outwards_ang": 0.09, "moved_sideways_ang": 0.0, "neighbours_ang": "3 Be at 2.129, 1 Be at 2.353", "bader_charge_e": -1.78, "moment_muB": -0.02}], "outermost_atoms_of_the_lower_face": [{"element": "Se", "depth_ang": 0.0, "moved_outwards_ang": 0.1, "moved_sideways_ang": 0.0, "neighbours_ang": "3 Be at 2.264", "bader_charge_e": -1.27, "moment_muB": 0.04}, {"element": "Be", "depth_ang": 0.82, "moved_outwards_ang": 0.03, "moved_sideways_ang": 0.0, "neighbours_ang": "3 Se at 2.264, 1 Se at 2.283", "bader_charge_e": 1.6, "moment_muB": 0.0}], "structure": {"cell_ang": [[3.654, 0.0, 0.0], [1.827, 3.164, 0.0], [0.0, 0.0, 31.1]], "atoms_ang": ["Se 1.827 1.055 6.145", "Be 3.654 2.110 6.967", "Se 3.654 2.110 9.249", "Be 5.481 3.164 9.952", "Se 5.481 3.164 12.248", "Be 7.308 4.219 12.963", "Se 7.308 4.219 15.200", "Be 9.135 5.274 15.946", "Se 9.135 5.274 18.183", "Be 10.962 6.329 18.887", "Se 10.962 6.329 21.186", "Be 12.788 7.383 21.886", "Se 12.788 7.383 24.239", "Be 14.615 8.438 24.529"]}}, "slab_in_the_wider_cell_r2SCAN": {"cell": "7.31 × 7.31 Å at 60°", "sort": "a stepped cut, which shares the atoms otherwise between the sides", "slab_gap_eV": 2.92, "ionisation_energy_of_the_highest_filled_level_which_may_be_a_surface_state_eV": {"upper_face": 5.34, "lower_face": 6.21}, "outermost_atoms_of_the_upper_face": [{"element": "Be", "depth_ang": 0.0, "neighbours_ang": "2 Se at 2.107, 1 Se at 2.239", "bader_charge_e": 1.61}, {"element": "Se", "depth_ang": 0.08, "neighbours_ang": "2 Be at 2.107, 1 Be at 2.251", "bader_charge_e": -1.59}, {"element": "Se", "depth_ang": 0.11, "neighbours_ang": "3 Be at 2.239, 1 Be at 2.308", "bader_charge_e": -1.62}, {"element": "Be", "depth_ang": 2.33, "neighbours_ang": "4 Se at 2.250", "bader_charge_e": 1.61}, {"element": "Be", "depth_ang": 2.42, "neighbours_ang": "3 Se at 2.227, 1 Se at 2.308", "bader_charge_e": 1.61}], "outermost_atoms_of_the_lower_face": [{"element": "Be", "depth_ang": 0.0, "neighbours_ang": "3 Se at 2.109, 3 Be at 2.454", "bader_charge_e": 1.62}, {"element": "Se", "depth_ang": 0.1, "neighbours_ang": "3 Be at 2.170", "bader_charge_e": -1.58}, {"element": "Se", "depth_ang": 0.11, "neighbours_ang": "1 Be at 2.109, 1 Be at 2.309, 2 Be at 2.352", "bader_charge_e": -1.61}, {"element": "Be", "depth_ang": 1.0, "neighbours_ang": "1 Se at 2.170, 1 Se at 2.233, 2 Se at 2.352, 1 Be at 2.455", "bader_charge_e": 1.61}, {"element": "Be", "depth_ang": 1.04, "neighbours_ang": "1 Se at 2.183, 3 Se at 2.309", "bader_charge_e": 1.63}], "structure": {"cell_ang": [[7.308, 0.0, 0.0], [3.654, 6.329, 0.0], [0.0, 0.0, 33.4]], "atoms_ang": ["Be 1.826 3.165 8.246", "Be 5.480 5.274 9.288", "Be 7.191 2.044 9.244", "Be 9.133 5.407 9.244", "Se 1.825 1.058 8.356", "Se 3.649 4.219 8.356", "Se 5.479 1.055 8.349", "Se 7.309 4.218 8.355", "Be 3.767 2.044 9.244", "Be 7.322 6.337 12.220", "Be 9.134 3.165 12.214", "Be 10.946 6.337 12.221", "Se 3.655 2.108 11.473", "Se 5.480 5.274 11.471", "Se 7.304 2.108 11.473", "Se 9.134 5.277 11.473", "Be 5.480 3.147 12.220", "Be 9.134 7.383 15.200", "Be 10.961 4.219 15.200", "Be 12.788 7.383 15.200", "Se 5.481 3.164 14.454", "Se 7.308 6.328 14.454", "Se 9.134 3.164 14.454", "Se 10.961 6.328 14.454", "Be 7.308 4.219 15.200", "Be 10.961 8.438 18.183", "Be 12.788 5.274 18.183", "Be 14.615 8.438 18.183", "Se 7.308 4.219 17.438", "Se 9.134 7.383 17.438", "Se 10.961 4.219 17.438", "Se 12.788 7.383 17.438", "Be 9.134 5.274 18.183", "Be 12.789 9.492 21.164", "Be 14.616 6.328 21.164", "Be 16.443 9.492 21.164", "Se 9.135 5.273 20.420", "Se 10.962 8.437 20.420", "Se 12.789 5.273 20.420", "Se 14.616 8.437 20.419", "Be 10.962 6.328 21.172", "Be 14.616 10.544 24.189", "Be 16.441 7.384 24.189", "Be 18.270 10.547 24.098", "Se 10.963 6.328 23.401", "Se 12.795 9.489 23.401", "Se 14.617 6.334 23.401", "Se 16.438 9.489 23.401", "Be 12.792 7.384 24.189", "Be 16.334 11.665 26.515", "Be 18.270 8.311 26.515", "Be 20.207 11.665 26.515", "Se 12.876 7.432 26.438", "Se 14.616 10.447 26.438", "Se 16.357 7.432 26.438", "Se 18.270 10.547 26.406"]}}, "notes_on_the_results": {"doubts": ["The narrow slab relaxed without the dipole correction, though its faces' levels differ by 4.2 eV. With it its ions would move a little, and those levels with them.", "The cut's two faces differ, and charge or a field can pass between them through so thin a slab. The work may then depend on its thickness. The rigid cut has no gap, as is usual for a polar cut, whose work may be much lower with a stepped cut in a larger cell than was searched."]}, "run_times": ["r²SCAN relaxation of the crystal, in VASP (2 atoms): 101 s on 16 vCPUs (AMD EPYC).", "a search of cuts and their faces on the learned potential PET-MAD (14 atoms): 116 s on 16 vCPUs (Intel Xeon).", "r²SCAN relaxation of a slab, in VASP, 3 runs (14 atoms): 240 to 611 s each on 16 vCPUs (AMD EPYC, Intel Xeon).", "r²SCAN trial of moments, in VASP, 2 runs (14 atoms): 229 to 293 s each on 16 vCPUs (Intel Xeon).", "r²SCAN relaxation of a slab, from a shake, in VASP (14 atoms): 1,480 s on 16 vCPUs (Intel Xeon).", "r²SCAN single point of the closed cell, in VASP, 2 runs (14 atoms): 41 to 93 s each on 16 vCPUs (AMD EPYC).", "r²SCAN single point of a slab, in VASP, 5 runs (14 atoms): 115 to 1,026 s each on 16 vCPUs (AMD EPYC, Intel Xeon).", "r²SCAN single point of a partly opened cut, in VASP, 11 runs (14 atoms): 75 to 371 s each on 16 vCPUs (AMD EPYC, Intel Xeon).", "PBEsol relaxation of the crystal, in VASP (2 atoms): 18 s on 16 vCPUs (Intel Xeon).", "PBEsol single point of the closed cell, in VASP (14 atoms): 36 s on 16 vCPUs (Intel Xeon).", "PBEsol single point of a slab, in VASP, 4 runs (14 atoms): 142 to 1,169 s each on 16 vCPUs (AMD EPYC, Intel Xeon).", "PBEsol single point of a partly opened cut, in VASP (14 atoms): 51 s on 16 vCPUs (AMD EPYC).", "r²SCAN+rVV10 single point of the closed cell, in VASP (14 atoms): 64 s on 16 vCPUs (AMD EPYC).", "r²SCAN+rVV10 single point of a slab, in VASP, 2 runs (14 atoms): 828 to 1,413 s each on 16 vCPUs (AMD EPYC, Intel Xeon).", "r²SCAN+rVV10 single point of a partly opened cut, in VASP (14 atoms): 64 s on 16 vCPUs (AMD EPYC).", "HSE06 single point of the closed cell, in VASP (14 atoms): 97 s on 32 vCPUs (AMD EPYC).", "HSE06 single point of a slab, in VASP, 3 runs (14 to 56 atoms): 1,769 to 5,146 s each on 32 vCPUs (AMD EPYC, Intel Xeon).", "a search of faces in a wider cell on the learned potential PET-MAD, 4 runs (28 to 56 atoms): 1,176 to 5,345 s each on 16 vCPUs (AMD EPYC, Intel Xeon).", "r²SCAN relaxation of a slab, in VASP, 6 runs (56 atoms): 810 to 5,221 s each on 32 vCPUs (AMD EPYC).", "r²SCAN trial of moments, in VASP (56 atoms): 1,830 s on 32 vCPUs (AMD EPYC).", "r²SCAN relaxation of a slab, from a shake, in VASP (56 atoms): 1,806 s on 32 vCPUs (AMD EPYC).", "r²SCAN single point of a slab, in VASP, 5 runs (56 atoms): 334 to 3,282 s each on 32 vCPUs (AMD EPYC, Intel Xeon).", "PBEsol single point of a slab, in VASP, 2 runs (56 atoms): 404 to 775 s each on 32 vCPUs (AMD EPYC, Intel Xeon).", "r²SCAN+rVV10 single point of a slab, in VASP, 2 runs (56 atoms): 1,055 to 9,008 s each on 32 vCPUs (AMD EPYC).", "r²SCAN phonons and stiffness of the unstrained crystal, in VASP (32 atoms): 824 s on 32 vCPUs (Intel Xeon)."]}